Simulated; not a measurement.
{"subject": "A substitution in water: the Ge–O bond of GeH₂(SiH₃)–OH, attacked in water by OH⁻, with 3 further water molecules", "context": "The cluster is a free molecule that stands for one site of SiGe, with no lattice to hold it. The etchant is met in TMAH, KOH and ammonia baths. Clusters and etchants are crossed systematically, so this needn't be a workable etch, and one step's rate isn't a film's etch rate.", "cluster_smiles": "[SiH3][GeH2:1][OH:2]", "etchant_smiles": "[OH-:3]", "numbered_atoms": "1 is the centre, 2 leaves it, and 3 or an atom like it attacks. Protons on N, O, S and halogens are free to move, so the names are of the starting forms.", "total_charge": -1, "method": {"search": "A learned potential (OrbMol-v2), with a correction for the solvent that we fitted to DFT, searched at random for the complexes, intermediates and saddles, with protons passing directly or by way of the other molecules. It kept only paths on which the named etchant breaks the named bond, though a water may bind the centre too, and which leave the cluster's other bonds whole. So an attack by another of the molecules, on another bond or on a capping group may be faster. Most of that search ran on a quicker network that we taught to copy the potential, which then refined the lowest. All structures are closed shells, so no path by way of radicals, or of the solid's own electrons and holes, was searched.", "structures_and_vibrations": "B3LYP-D4 in PySCF, in a C-PCM continuum of water with SMD's radii (but at least 2 Å for metals), then converged the lowest candidates, followed each saddle downhill to both its ends by relaxations in short steps, and gave the vibrations, by differences of its forces. Its basis is def2-SVP on H to F, and def2-TZVP on heavier atoms without the main groups' f functions, with diffuse functions on N, chalcogens and halogens. Every structure, vibration and energy here is from DFT or beyond. ", "energies": "Final energies are single points by PySCF, in the def2-TZVPD basis with density fitting, in SMD's continuum of water at 25 °C, with SMD18's radii for Br and I and at least 2 Å for each metal. Elements past Kr have def2's scalar-relativistic core potentials, and there is no other relativity, no spin–orbit coupling and no counterpoise correction. The second continuum is C-PCM, with 1.2 times the van der Waals radii (1.32 Å for H, and at least 2.4 Å for metals) and no surface tensions. The values in a vacuum are on the same structures. There most ions with two or more negative charges don't bind their last electrons, which only the basis holds in. CCSD(T) is a composite estimate of its basis limit in a vacuum, with ωB97M-V's solvation energy added: Hartree–Fock in quadruple zeta, MP2's correlation extrapolated from triple and quadruple zeta (both by PySCF), and Psi4's DLPNO-CCSD(T) less its local MP2 in triple zeta, with its normal cut-offs, but for a tight one on pairs and looser ones on triples. The bases are jun-cc-pV(n+d)Z for H, B to F and Al to Cl, cc-pwCVnZ for the d block, and aug-cc-pwCVnZ less its highest diffuse shell for the heavier p block, with core potentials from Cu on. The d block's outer cores and the heavier p block's d shells are correlated, and other cores are frozen. On 14 small reactions of ours, the local approximation was 0.014 eV (0.6% of their mean size) from canonical CCSD(T) on average, and at most 0.04 eV (3%), and bound every complex a little too weakly.", "charges_and_bond_orders": "Charges, Wiberg's bond orders (both in intrinsic atomic orbitals) and frontier levels are ωB97M-V's in SMD. Atoms are numbered by their lines in that point's own structure, and angles are in degrees.", "free_energies": "A free energy adds to each method's energy the zero-point and thermal terms of a rigid rotor and harmonic oscillator, with Grimme's free-rotor entropy for soft modes, at 1 mol/L. Each state is the lowest arrangement that was found for it, with no symmetry number or entropy of conformers, so values are for one bond. Changes of conformer and of hydrogen bonds, the moves of protons away from an intermediate's centre or within the reactants' and products' complexes, and a metal's uptake of water are all taken to be fast.", "barriers_and_rates": "The barrier is the largest rise in free energy along the path, from the separate reactants, their complex, or any intermediate that is reached before that rise's top. B3LYP-D4, with estimated thermal terms, judges which minima off the path are so reached. But where such a minimum seemed deep enough to raise the barrier, and its way in lay within about 30 kJ/mol of that top, ωB97M-V at 25 °C settles it for all methods. Every method's barrier is along the path that is lowest by ωB97M-V, which needn't be its own lowest. Rates are Eyring's, with no tunnelling or recrossing. The continuum is that of pure water at 25 °C at every temperature, which is a rough stand-in for a hot or concentrated bath, and its own entropy is counted in the energy. Bringing molecules together costs a gas's entropy here, so a barrier from the separate reactants probably grows too fast with temperature, by roughly 15 kJ/mol in 100 K, and these rates give no reliable activation energy."}, "known_errors": "These calculations missed their check against measurements, in every method. On 31 measured rates of molecules in water, ωB97M-V's barriers are 13 kJ/mol (17%) off on average, which is over a hundredfold in rate. It orders 49 of 53 clearly different pairs of molecules' rates rightly, but its differences are about as far off as the measured ones are large. Against 19 etch rates of Si, Ge and their compounds, each taken as one site's barrier, it's 27 kJ/mol (30%) off, and orders only 16 of 21 clear pairs rightly, so it doesn't predict selectivities. Its 22 activation energies are 30 kJ/mol (51%) too low on average. No molecule tested an oxidation, fluoride's attack on Si, or any bond of Si or Ge but Si–O, and nothing tested HfO₂, ZrO₂, a low-k film or any III–V compound but AlN. Water's own path also runs in such a bath, so a barrier above water's doesn't mean that this etchant slows the step. In our own tests, three new searches in place of the one, with an earlier and less thorough way of following them up, moved 102 barriers by 4 kJ/mol (6%) on average, 13 of them by over 10, and by at most 26. Converging and vibrating the structures again in a triple-zeta basis on every atom moved 21 smaller cases' barriers by 1.2 kJ/mol (1.4%) on average, and by at most 4. The forces leave out the grid's response. Adding it, on a finer grid, moved 34 structures' free energies by 0.3 kJ/mol on average (0.4% of a typical barrier), and by at most 3.", "separate_reactants": {"about": "The zero of every level is the cluster alone at 1 mol/L, and the etchant together with its waters at 1 mol/L, each in the continuum.", "cluster": {"centre": "Ge2", "centre's_charge": 0.67, "centre's_neighbours": [{"atoms": "Ge2–O1", "group": "OH, which leaves", "length_ang": 1.836, "bond_order": 0.74, "charge": -0.9, "hydrogen_bonds_accepted": 0}, {"atoms": "Ge2–Si3", "group": "SiH₃", "length_ang": 2.39, "bond_order": 0.98, "charge": 0.43, "angle_from_the_leaving_atom": 104}, {"atoms": "Ge2–H5", "group": "H", "length_ang": 1.544, "bond_order": 0.93, "charge": -0.11, "angle_from_the_leaving_atom": 107}, {"atoms": "Ge2–H6", "group": "H", "length_ang": 1.544, "bond_order": 0.93, "charge": -0.11, "angle_from_the_leaving_atom": 107}], "highest_filled_eV": -10.157, "lowest_empty_eV": 1.017}, "etchant_with_its_waters": {"molecules": "OH⁻ + 3 H₂O", "highest_filled_eV": -9.85}}, "mechanism": "associative: the centre takes a new group, and the bond breaks afterwards", "lowest_path_found": [{"point": "the reactants' complex", "molecules": "GeSiH₅O⁻ + 4 H₂O", "free_energy_at_25_C_kJ_per_mol": {"ωB97M-V": 15.4, "PBE0-D3(BJ)": 9.8, "r²SCAN-D4": 5.5, "LC-ωPBE-D3(BJ)": 16.5, "CCSD(T)": 12.2, "ωB97M-V in C-PCM": 9.3}, "energy_without_thermal_terms_by_ωB97M-V_kJ_per_mol": -44.5, "centre": "Ge2", "centre's_charge": 0.64, "centre's_neighbours": [{"atoms": "Ge2–O3", "group": "O, which leaves", "length_ang": 1.782, "bond_order": 0.87, "charge": -0.96, "hydrogen_bonds_accepted": 3}, {"atoms": "Ge2–Si1", "group": "SiH₃", "length_ang": 2.401, "bond_order": 0.96, "charge": 0.38, "angle_from_the_leaving_atom": 109}, {"atoms": "Ge2–H11", "group": "H", "length_ang": 1.554, "bond_order": 0.92, "charge": -0.13, "angle_from_the_leaving_atom": 110}, {"atoms": "Ge2–H12", "group": "H", "length_ang": 1.554, "bond_order": 0.92, "charge": -0.13, "angle_from_the_leaving_atom": 110}], "imaginary_modes_counted_as_real_per_cm": ["40i"]}, {"point": "saddle 1", "what": "Between the two ends of its descents, Ge2–O6 forms and H18 moves from O6 to O5.", "unstable_mode_per_cm": "755i", "that_mode_mostly_changes": ["O5–H18", "O6–H18"], "free_energy_at_25_C_kJ_per_mol": {"ωB97M-V": 39.2, "PBE0-D3(BJ)": 40.8, "r²SCAN-D4": 32.7, "LC-ωPBE-D3(BJ)": 43.9, "CCSD(T)": 49.2, "ωB97M-V in C-PCM": 35.6}, "energy_without_thermal_terms_by_ωB97M-V_kJ_per_mol": -19.9, "centre": "Ge2", "centre's_charge": 0.63, "centre's_neighbours": [{"atoms": "Ge2–O3", "group": "OH, which leaves", "length_ang": 1.918, "bond_order": 0.58, "charge": -0.91, "hydrogen_bonds_accepted": 1}, {"atoms": "Ge2–Si1", "group": "SiH₃", "length_ang": 2.386, "bond_order": 0.97, "charge": 0.4, "angle_from_the_leaving_atom": 101}, {"atoms": "Ge2–O6", "group": "OH₂", "length_ang": 2.433, "bond_order": 0.21, "charge": -0.87, "hydrogen_bonds_accepted": 0, "angle_from_the_leaving_atom": 170}, {"atoms": "Ge2–H11", "group": "H", "length_ang": 1.53, "bond_order": 0.94, "charge": -0.1, "angle_from_the_leaving_atom": 94}, {"atoms": "Ge2–H12", "group": "H", "length_ang": 1.54, "bond_order": 0.94, "charge": -0.1, "angle_from_the_leaving_atom": 101}], "other_changing_bonds": [{"atoms": "O5–H18", "length_ang": 1.252, "bond_order": 0.4}, {"atoms": "O6–H18", "length_ang": 1.178, "bond_order": 0.47}]}, {"point": "intermediate 1", "what": "an adduct", "molecules": "GeSiH₇O₂⁻ + 3 H₂O", "free_energy_at_25_C_kJ_per_mol": {"ωB97M-V": 30.8, "PBE0-D3(BJ)": 34.7, "r²SCAN-D4": 28.4, "LC-ωPBE-D3(BJ)": 38.3, "CCSD(T)": 40.5, "ωB97M-V in C-PCM": 24.4}, "energy_without_thermal_terms_by_ωB97M-V_kJ_per_mol": -38.7, "centre": "Ge2", "centre's_charge": 0.65, "centre's_neighbours": [{"atoms": "Ge2–O3", "group": "OH, which leaves", "length_ang": 2.062, "bond_order": 0.42, "charge": -0.93, "hydrogen_bonds_accepted": 1}, {"atoms": "Ge2–Si1", "group": "SiH₃", "length_ang": 2.394, "bond_order": 0.96, "charge": 0.37, "angle_from_the_leaving_atom": 91}, {"atoms": "Ge2–O4", "group": "OH", "length_ang": 2.053, "bond_order": 0.43, "charge": -0.93, "hydrogen_bonds_accepted": 1, "angle_from_the_leaving_atom": 171}, {"atoms": "Ge2–H11", "group": "H", "length_ang": 1.544, "bond_order": 0.92, "charge": -0.12, "angle_from_the_leaving_atom": 92}, {"atoms": "Ge2–H12", "group": "H", "length_ang": 1.537, "bond_order": 0.93, "charge": -0.12, "angle_from_the_leaving_atom": 86}]}, {"point": "saddle 2", "what": "Between the two ends of its descents, Ge2–O3 breaks and H15 moves from O5 to O3.", "unstable_mode_per_cm": "769i", "that_mode_mostly_changes": ["O5–H15", "O3–H15"], "free_energy_at_25_C_kJ_per_mol": {"ωB97M-V": 38.4, "PBE0-D3(BJ)": 39.8, "r²SCAN-D4": 31.8, "LC-ωPBE-D3(BJ)": 42.9, "CCSD(T)": 48.5, "ωB97M-V in C-PCM": 35.0}, "energy_without_thermal_terms_by_ωB97M-V_kJ_per_mol": -19.2, "centre": "Ge2", "centre's_charge": 0.64, "centre's_neighbours": [{"atoms": "Ge2–O3", "group": "OH₂, which leaves", "length_ang": 2.422, "bond_order": 0.21, "charge": -0.87, "hydrogen_bonds_accepted": 0}, {"atoms": "Ge2–Si1", "group": "SiH₃", "length_ang": 2.386, "bond_order": 0.97, "charge": 0.4, "angle_from_the_leaving_atom": 82}, {"atoms": "Ge2–O4", "group": "OH", "length_ang": 1.919, "bond_order": 0.58, "charge": -0.91, "hydrogen_bonds_accepted": 1, "angle_from_the_leaving_atom": 171}, {"atoms": "Ge2–H11", "group": "H", "length_ang": 1.53, "bond_order": 0.94, "charge": -0.1, "angle_from_the_leaving_atom": 77}, {"atoms": "Ge2–H12", "group": "H", "length_ang": 1.54, "bond_order": 0.94, "charge": -0.1, "angle_from_the_leaving_atom": 85}], "other_changing_bonds": [{"atoms": "O3–H15", "length_ang": 1.179, "bond_order": 0.47}, {"atoms": "O5–H15", "length_ang": 1.254, "bond_order": 0.4}]}, {"point": "the products' complex", "molecules": "GeSiH₅O⁻ + 4 H₂O", "free_energy_at_25_C_kJ_per_mol": {"ωB97M-V": 18.1, "PBE0-D3(BJ)": 12.7, "r²SCAN-D4": 8.2, "LC-ωPBE-D3(BJ)": 19.8, "CCSD(T)": 14.7, "ωB97M-V in C-PCM": 10.5}, "energy_without_thermal_terms_by_ωB97M-V_kJ_per_mol": -43.9, "centre": "Ge2", "centre's_charge": 0.65, "centre's_neighbours": [{"atoms": "Ge2–O3", "group": "OH₂, which leaves", "length_ang": 5.167, "bond_order": 0, "charge": -0.89, "hydrogen_bonds_accepted": 0}, {"atoms": "Ge2–Si1", "group": "SiH₃", "length_ang": 2.402, "bond_order": 0.96, "charge": 0.37}, {"atoms": "Ge2–O4", "group": "O", "length_ang": 1.78, "bond_order": 0.87, "charge": -0.96, "hydrogen_bonds_accepted": 3}, {"atoms": "Ge2–H11", "group": "H", "length_ang": 1.554, "bond_order": 0.92, "charge": -0.13}, {"atoms": "Ge2–H12", "group": "H", "length_ang": 1.554, "bond_order": 0.91, "charge": -0.13}]}], "barrier": {"at_25_C_kJ_per_mol": {"ωB97M-V": 39.2, "PBE0-D3(BJ)": 40.8, "r²SCAN-D4": 32.7, "LC-ωPBE-D3(BJ)": 43.9, "CCSD(T)": 49.2, "ωB97M-V in C-PCM": 35.6}, "range_over_the_methods_kJ_per_mol": 16.5, "that_range_as_percent_of_ωB97M-V's_barrier": 42, "by_ωB97M-V_it_runs": "from the separate reactants to saddle 1", "its_parts_by_ωB97M-V_kJ_per_mol": {"energy_in_a_vacuum": -64.7, "the_continuum": 44.8, "zero_point_energy": 4.1, "thermal_enthalpy": -2.5, "minus_T_times_entropy": 57.5}, "the_same_rise_by_the_structures'_B3LYP-D4_kJ_per_mol": 42.3}, "rates": [{"celsius": 25, "barrier_by_ωB97M-V_kJ_per_mol": 39.2, "log10_of_the_rate_per_second_with_1_mol_per_L_of_etchant": {"ωB97M-V": 5.9, "PBE0-D3(BJ)": 5.6, "r²SCAN-D4": 7.1, "LC-ωPBE-D3(BJ)": 5.1, "CCSD(T)": 4.2, "ωB97M-V in C-PCM": 6.6}, "log10_of_the_dilute_rate_constant_from_the_separate_reactants_by_ωB97M-V_L_per_mol_s": 5.9}, {"celsius": 80, "barrier_by_ωB97M-V_kJ_per_mol": 49.6, "log10_of_the_rate_per_second_with_1_mol_per_L_of_etchant": {"ωB97M-V": 5.5, "PBE0-D3(BJ)": 5.3, "r²SCAN-D4": 6.5, "LC-ωPBE-D3(BJ)": 4.8, "CCSD(T)": 4.1, "ωB97M-V in C-PCM": 6.1}}], "starts_in_the_search": 10295, "series": ["Ge–OH, with H or SiH₃ on the centre, in which what changes is the number of SiH₃ groups on the centre", "GeH₂(SiH₃)–OH with each etchant"], "structures_ang": {"the separate cluster": ["O 0.934 -1.454 -1.025", "Ge 0.444 0.295 -0.756", "Si -0.856 0.219 1.249", "H 1.469 -1.551 -1.828", "H -0.347 0.748 -2.002", "H 1.740 1.126 -0.638", "H -2.026 -0.675 1.054", "H -1.332 1.587 1.578", "H -0.026 -0.295 2.367"], "the reactants' complex": ["Si 2.099 -0.921 1.347", "Ge 1.110 -1.184 -0.825", "O -0.323 -0.131 -0.946", "O -1.751 -0.255 -3.126", "O -1.933 -0.429 1.076", "O 0.276 2.339 -0.400", "O -0.748 1.866 2.166", "H 3.310 -1.774 1.500", "H 1.132 -1.300 2.412", "H 2.501 0.493 1.571", "H 0.690 -2.662 -1.057", "H 2.128 -0.810 -1.937", "H -2.482 -0.857 -2.923", "H -1.194 -0.230 -2.278", "H -1.681 -1.256 1.513", "H -1.308 -0.354 0.274", "H -0.307 2.897 -0.935", "H 0.041 1.380 -0.658", "H -1.207 1.033 1.915", "H -0.352 2.154 1.312"], "saddle 1": ["Si 0.381 -1.020 -1.655", "Ge -0.882 -1.217 0.359", "O -2.633 -0.712 -0.237", "O -1.963 1.882 -1.045", "O 2.210 0.762 1.177", "O 1.340 -1.502 1.310", "O 0.394 2.493 0.368", "H 1.284 -2.192 -1.805", "H -0.519 -0.977 -2.840", "H 1.208 0.212 -1.656", "H -0.833 -0.142 1.446", "H -1.137 -2.647 0.873", "H -2.279 0.987 -0.780", "H -2.926 -1.252 -0.987", "H 2.555 1.001 2.049", "H 1.079 1.824 0.702", "H 1.940 -2.096 0.836", "H 1.796 -0.417 1.255", "H 0.123 2.984 1.157", "H -1.138 2.027 -0.528"], "intermediate 1": ["Si 1.642 0.383 0.969", "Ge -0.484 -0.688 1.220", "O 0.265 -2.429 0.408", "O -1.409 1.056 1.782", "O -1.116 2.462 -0.421", "O 0.691 -1.712 -2.085", "O -0.502 0.787 -2.608", "H 2.747 -0.552 1.322", "H 1.860 0.817 -0.436", "H 1.771 1.587 1.837", "H -0.805 -1.376 2.565", "H -1.538 -0.760 0.104", "H -1.263 1.974 0.451", "H -0.962 1.468 2.536", "H -0.697 1.289 -1.786", "H -1.960 2.894 -0.617", "H 0.552 -2.038 -1.138", "H 0.251 -2.368 -2.644", "H 1.062 -2.729 0.872", "H -0.106 -0.068 -2.329"], "saddle 2": ["Si -1.565 -1.077 -0.148", "Ge -0.753 1.015 -0.958", "O 0.662 -0.423 -2.298", "O -1.606 2.240 0.249", "O 2.284 -1.214 -0.669", "O -0.379 1.296 2.577", "O 1.977 0.107 1.593", "H -2.756 -0.879 0.722", "H -1.968 -1.941 -1.290", "H -0.531 -1.794 0.638", "H 0.653 1.521 -0.628", "H -1.314 1.492 -2.311", "H 0.232 -1.178 -2.726", "H -2.567 2.117 0.267", "H 1.440 -0.850 -1.523", "H 2.107 -2.150 -0.496", "H -0.850 1.687 1.805", "H 0.422 0.870 2.196", "H 2.081 -0.419 0.732", "H 2.431 -0.419 2.267"], "the products' complex": ["Si 2.094 -2.322 -1.083", "Ge 1.303 -0.058 -1.217", "O -2.011 3.067 1.223", "O -0.036 0.192 -0.071", "O -2.217 1.284 -0.937", "O 0.378 1.778 1.936", "O -0.826 -1.950 1.198", "H 2.563 -2.639 0.293", "H 1.015 -3.283 -1.438", "H 3.232 -2.544 -2.018", "H 0.815 0.257 -2.658", "H 2.455 0.934 -0.890", "H -2.198 2.489 0.448", "H -1.178 2.684 1.581", "H -2.914 0.621 -0.831", "H -1.359 0.819 -0.633", "H 0.257 1.127 1.159", "H 0.317 1.232 2.734", "H -1.164 -2.556 0.524", "H -0.524 -1.131 0.683"]}, "run_times": ["search by a learned potential (OrbMol-v2) plus a model of solvation, 2 runs (11 to 20 atoms): 298 to 1,547 s each on 16 vCPUs (AMD EPYC).", "convergence of saddles, with the descents to their ends, by B3LYP-D4 in C-PCM water, in PySCF, 2 runs (20 atoms): 326 to 348 s each on 8 vCPUs (AMD EPYC).", "relaxation of the lowest candidates by B3LYP-D4 in C-PCM water, in PySCF, 3 runs (20 atoms): 216 to 283 s each on 8 vCPUs (AMD EPYC, Intel Xeon).", "vibrations by B3LYP-D4 in C-PCM water, in PySCF, 5 runs (20 atoms): 287 to 440 s each on 16 vCPUs (AMD EPYC, Intel Xeon).", "search by a learned potential (OrbMol-v2) plus a model of solvation, 2 runs (3 to 9 atoms): 10 to 30 s each on 4 vCPUs (AMD EPYC).", "relaxation of the lowest candidates by B3LYP-D4 in C-PCM water, in PySCF, 3 runs (3 to 11 atoms): 17 to 108 s each on 4 vCPUs (AMD EPYC).", "vibrations by B3LYP-D4 in C-PCM water, in PySCF, 3 runs (3 to 11 atoms): 7 to 107 s each on 4 vCPUs (AMD EPYC).", "def2-TZVPD single points in PySCF, in four functionals in SMD water, and in ωB97M-V also in C-PCM and a vacuum, 8 runs (3 to 20 atoms): 18 to 422 s each on 4 vCPUs (AMD EPYC)."]}